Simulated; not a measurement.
{"series": "Adsorption of SiH3(NiPr2) on monoclinic ZrO₂(-111)", "what_changes": "how the surface is ended", "about": "These values are gathered from the members' own records, and the series may have further members that aren't given here. A pair of members is compared in the methods that have both. The methods disagree on it if two put it in opposite orders, each by more than any stated margin, and it's otherwise too close to tell if one is within that margin. Signs are counted likewise. A percentage is null where the mean size is within the margin. Agreement between methods doesn't show that they're right.", "quantities": [{"quantity": "adsorption energy, in eV", "methods_and_checks": ["Plane-wave PAW DFT, with one adsorbate in a periodic slab's cell. A learned potential proposed the poses, r²SCAN+rVV10 relaxed the best, and the other functionals took its lowest structure, which they relaxed again on metals and left as it was elsewhere, so another form may be lower in them. Each value is for the lowest structure found in which the adsorbate stays whole, counted from the clean slab and the free adsorbate, and is negative for binding. A member that reacted in every start, or in effect in its lowest structure, is missing. Reactions weren't searched for and no barrier was calculated, so a member with no remark on a lower product may be only metastable too. Members can also differ in their cell, as each one's coverage shows, and unlike surfaces in their slab's thickness and in how fully they're ended."], "members": [{"member": "bare monoclinic ZrO₂(-111)", "note": "0.8 per nm²; Si bonded to the surface's O at 1.71 Å; its class is unchecked against measurements", "r²SCAN+rVV10": -1.26, "rev-vdW-DF2": -0.87, "RPBE-D3": -0.86, "HSE06-D3": -1.58, "ωB97M-V": -1.35}, {"member": "fluorinated monoclinic ZrO₂(-111), with 18.0 F per nm²", "note": "0.8 per nm²; H bonded to the surface's Zr at 2.18 Å, with 1 Zr–F bond of the slab opened; counted from a metastable form of the clean slab; its class is unchecked against measurements", "r²SCAN+rVV10": -0.88, "rev-vdW-DF2": -0.77, "RPBE-D3": -0.75, "HSE06-D3": -1.06, "ωB97M-V": -0.89}, {"member": "hydroxylated monoclinic ZrO₂(-111), with 4.5 bridging OH per nm²", "note": "0.8 per nm²; H bonded to the surface's Zr at 1.94 Å, with 1 Zr–O bond of the slab opened; its class is unchecked against measurements", "r²SCAN+rVV10": -1.23, "rev-vdW-DF2": -0.83, "RPBE-D3": -0.94, "HSE06-D3": -1.63, "ωB97M-V": -1.29}], "agreement": {"margin": 0.05, "all methods": {"on_each_member's_sign": {"agree": 3, "disagree": 0}, "on_each_pair's_order": {"agree": 2, "disagree": 1}}, "rev-vdW-DF2 against r²SCAN+rVV10": {"on_each_member's_sign": {"agree": 3, "disagree": 0}, "on_each_pair's_order": {"agree": 2, "disagree": 0, "too_close_to_tell": 1}, "mean_difference": 0.3, "mean_absolute_difference_as_percent_of_the_mean_size": 26.7, "mean_absolute_difference_in_changes_between_members_as_percent_of_their_mean_size": 76.3}, "RPBE-D3 against r²SCAN+rVV10": {"on_each_member's_sign": {"agree": 3, "disagree": 0}, "on_each_pair's_order": {"agree": 2, "disagree": 0, "too_close_to_tell": 1}, "mean_difference": 0.273, "mean_absolute_difference_as_percent_of_the_mean_size": 24.3, "mean_absolute_difference_in_changes_between_members_as_percent_of_their_mean_size": 71.1}, "HSE06-D3 against r²SCAN+rVV10": {"on_each_member's_sign": {"agree": 3, "disagree": 0}, "on_each_pair's_order": {"agree": 2, "disagree": 0, "too_close_to_tell": 1}, "mean_difference": -0.3, "mean_absolute_difference_as_percent_of_the_mean_size": 26.7, "mean_absolute_difference_in_changes_between_members_as_percent_of_their_mean_size": 57.9}, "ωB97M-V against r²SCAN+rVV10": {"on_each_member's_sign": {"agree": 3, "disagree": 0}, "on_each_pair's_order": {"agree": 2, "disagree": 0, "too_close_to_tell": 1}, "mean_difference": -0.0533, "mean_absolute_difference_as_percent_of_the_mean_size": 4.7, "mean_absolute_difference_in_changes_between_members_as_percent_of_their_mean_size": 21.1}}}]}